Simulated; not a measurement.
{"material": "I-42d AgGaSe₂(110) on Pnma SrSnO₃(001)", "family": "junctions of semiconductors and insulators", "design": {"substrate": "SrSnO3", "film": "AgGaSe2", "fit": 1}, "method": "One abrupt interface between two stoichiometric slabs in vacuum, at 0 K, with the film strained to the substrate. Indices are on the axes of each space group's standard setting. Each crystal was relaxed beforehand in r²SCAN+rVV10 in VASP. The learned potential PET-MAD ranked its faces and endings, and with D3 chose the arrangement, and but for magnetic metals and some other magnets set the film's thinning and inner displacements and each slab's far face, which DFT holds as they are. r²SCAN+rVV10 in our DFT code (PAW, 480 eV, dipole correction) relaxed up to 6 Å on each side of the interface, and the same atoms of each slab alone, for up to three pairs of endings. The values are those of the pair with the highest work of separation less the cost of its two cuts, which is the potential's less what the bare slabs gain in DFT. Band edges are those of the unstrained bulk crystals in HSE06, plus any spin–orbit shift from r²SCAN in VASP, lined up by the atoms' potentials in each slab's middle, and followed to the interface along any field there.", "check_against_measurements": {"summary": "The valence offsets were compared with published measurements on 103 pairs, whatever face was measured, and the conduction offsets on 40, many of them derived from measured gaps. They were 0.91 and 0.93 eV off (root mean square). Half of the valence offsets were within 0.38 eV, but 19 missed by over 1 eV, and the worst by 3.9 eV. Sorted afterwards, those with a face that is said to be made neutral by a partly filled plane, or with a warning of a field, did no better than predicting no change, and those with a gap of over 6 eV were about 1.2 eV off. The work and the dipole are unchecked. About a fifth of the library was added after this comparison: most of its magnets, ordered alloys and semimetals, every crystal of over 24 atoms, and those with Pr, Nd or a noble gas.", "properties": {"valence offset": {"bar": "missed, with a mean error in a change of 0.92 eV, against a bar of 0.35 and 1.76 for predicting no change", "least_change_taken_as_resolved": "0.95 eV"}, "conduction offset": {"bar": "missed, with a mean error in a change of 0.70 eV, against a bar of 0.35 and 1.42 for predicting no change", "least_change_taken_as_resolved": "0.95 eV"}}}, "known_limit": "Our DFT code often warns that a k-mesh, which is shifted off Γ, lacks the crystal's symmetry. For 107 bulk crystals with that warning, the HSE06 gaps were within 0.1 eV of VASP's. Its effect on the slabs is untested.", "warnings": ["Nothing tests how far the two crystals would react in time, or whether this interface could be grown. Other faces, endings or oxygen contents can give very different values."], "substrate": {"formula": "SrSnO3", "space_group": "Pnma", "lattice_lengths_A": [5.719, 8.081, 5.718], "face": "(001)", "cells_in_the_ending": 1, "outer_planes_before_relaxing": "O₂, O at 0.9 Å, Sr₂Sn₂ at 1.2 Å, O at 1.6 Å", "on_the_relaxed_bare_face": "each element's outermost atom lies at a depth of 0.0 Å for O, 0.7 Å for Sr and 1.1 Å for Sn", "hse06_gap_eV": 3.57, "r2scan_rvv10_gap_without_spin_orbit_coupling_eV": 2.65, "spin_orbit_coupling_included": true, "bare_ionisation_energy_eV": 7.52, "bare_electron_affinity_eV": 3.94}, "film": {"formula": "AgGaSe2", "space_group": "I-42d", "lattice_lengths_A": [5.982, 5.982, 10.955], "face": "(110)", "cells_in_the_ending": 1, "outer_planes_before_relaxing": "AgGaSe₂, AgGaSe₂ at 2.2 Å", "on_the_relaxed_bare_face": "each element's outermost atom lies at a depth of 0.0 Å for Se, 1.2 Å for Ga and 1.2 Å for Ag", "note": "The lattice lengths are the unstrained crystal's, and the bare levels the strained film's.", "hse06_gap_eV": 1.39, "r2scan_rvv10_gap_without_spin_orbit_coupling_eV": 0.83, "spin_orbit_coupling_included": true, "bare_ionisation_energy_eV": 5.97, "bare_electron_affinity_eV": 4.59}, "fit": "2 cells of AgGaSe₂(110) on 2 of SrSnO₃(001), with [1-10] along [010], in 92.4 Å² and 228 atoms; the film is strained by +4.4% and −4.5% in the plane and −0.5% along its normal", "values": {"valence_offset_eV": 2.34, "conduction_offset_eV": 0.15, "work_of_separation_J_per_m2": 1.17, "shortest_distance_across_A": 1.89, "interface_dipole_eV": 0.8, "alignment": "staggered (type II), with the lower conduction edge in SrSnO₃ and the higher valence edge in AgGaSe₂"}, "standard_errors": {}, "definitions": {"valence_offset_eV": "The film's valence edge less the substrate's.", "conduction_offset_eV": "The film's conduction edge less the substrate's.", "work_of_separation_J_per_m2": "The energy to part the interface into two relaxed slabs, with the film still strained.", "shortest_distance_across_A": "The shortest distance between an atom of the substrate and one of the film.", "interface_dipole_eV": "How far joining raises the film's levels against the substrate's, from where a common vacuum level puts them."}, "search": ["the learned potential PET-MAD, with D3's dispersion, relaxed 48 placings of 2 pairs of endings, and has a work of separation of 1.24 J/m² for this one", "SrSnO₃ ends, before relaxing and in one cell of its face, in O₂, O at 0.9 Å, Sr₂Sn₂ at 1.2 Å, O at 1.6 Å", "AgGaSe₂ ends, before relaxing and in one cell of its face, in AgGaSe₂, AgGaSe₂ at 2.2 Å"], "other_endings": ["in the same DFT with SrSnO₃ ending in O, O at 0.4 Å, O at 1.2 Å, Sr₂Sn₂ at 1.6 Å (the cut goes through a plane of O₂, and leaves it partly filled, with O), which ranks 0.59 J/m² behind: valence offset +2.40 eV, conduction offset +0.21 eV, dipole +0.43 eV and work of separation 0.74 J/m², with a bare ionisation energy of 7.94 eV for SrSnO₃ and Ga–O nearest across (its joined cell's furthest atom, of Ga, moved 0.93 Å)"], "bonding": "shortest distance across 1.89 Å (Ga–O, the film's atom first); contacts within 1.17 times their covalent radii and 0.7 Å of both atoms' shortest: Ga–O 4.3 per nm² at 1.89–2.03 Å, Se–Sn 3.2 per nm² at 2.72–2.93 Å, Se–Sr 7.6 per nm² at 3.12–3.48 Å", "structure": {"cell_A": [[0.0, 8.081, 0.0], [-11.438, 0.0, 0.0], [0.0, 0.0, 56.0]], "symbols": "O O O Sr Sn Sn Sr O O O O O O Sr Sn Sn Sr O O O O O O Sr Sn Sn Sr O O O O O O Sr Sn Sn Sr O O O O O O Sr Sn Sn Sr O O O O O O Sr Sn Sn Sr O O O O O O Sr Sn Sn Sr O O O O O O Sr Sn Sn Sr O O O O O O Sr Sn Sn Sr O O O O O O Sr Sn Sn Sr O O O O O O Sr Sn Sn Sr O O O O O O Sr Sn Sn Sr O O O O O O Sr Sn Sn Sr O O O O O O Sr Sn Sn Sr O O O Se Ag Ga Se Se Ag Ga Se Se Ag Ga Se Se Ag Ga Se Se Ag Ga Se Se Ag Ga Se Se Ag Ga Se Se Ag Ga Se Se Ag Ga Se Se Ag Ga Se Se Ag Ga Se Se Ag Ga Se Se Ag Ga Se Se Ag Ga Se Se Ag Ga Se Se Ag Ga Se Se Ag Ga Se Se Ag Ga Se Se Ag Ga Se Se Ag Ga Se Se Ag Ga Se Se Ag Ga Se", "substrate_atoms": 140, "positions_from_the_learned_potential_A": [[-4.0, 8.01, 6.91], [-4.0, 4.11, 6.91], [-6.05, 2.02, 7.48], [-2.85, 6.06, 7.83], [-5.61, 3.99, 7.99], [-5.61, 0.05, 7.99], [-2.89, 2.02, 7.62], [-0.29, 6.06, 8.08], [-1.68, 0.22, 9.04], [-1.67, 3.82, 9.04], [-4.6, 0.26, 9.71], [-4.6, 3.78, 9.71], [-2.98, 6.06, 10.36], [-0.2, 2.02, 10.81], [-2.86, 4.04, 10.75], [-2.86, 8.08, 10.75], [-5.59, 6.06, 10.8], [-2.74, 2.02, 11.14], [-1.24, 7.8, 12.01], [-1.24, 4.32, 12.01], [-4.1, 7.8, 12.38], [-4.1, 4.32, 12.38], [-5.65, 2.02, 13.25], [-2.71, 6.06, 13.6], [-5.72, 4.04, 13.63], [-5.72, 0.0, 13.63], [-3.01, 2.02, 13.66], [-0.07, 6.06, 14.01], [-1.62, 0.28, 14.87], [-1.62, 3.76, 14.87], [-4.47, 0.28, 15.24], [-4.47, 3.76, 15.24], [-2.93, 6.06, 16.11], [-0.15, 2.02, 16.46], [-2.86, 4.04, 16.49], [-2.86, 0.0, 16.49], [-5.57, 6.06, 16.52], [-2.79, 2.02, 16.87], [-1.24, 7.8, 17.73], [-1.24, 4.32, 17.73], [-4.1, 7.8, 18.1], [-4.1, 4.32, 18.1], [-5.65, 2.02, 18.96], [-2.71, 6.06, 19.32], [-5.72, 4.04, 19.34], [-5.72, 0.0, 19.34], [-3.01, 2.02, 19.37], [-0.07, 6.06, 19.73], [-1.62, 0.28, 20.59], [-1.62, 3.76, 20.59], [-4.48, 0.25, 21.0], [-4.48, 3.8, 21.0], [-2.92, 6.05, 21.84], [-0.16, 2.03, 22.11], [-2.85, 4.05, 22.22], [-2.83, 8.06, 22.21], [-5.54, 6.07, 22.13], [-2.81, 2.02, 22.56], [-1.15, 7.9, 23.37], [-1.18, 4.26, 23.38], [-3.94, 7.73, 23.95], [-3.99, 4.32, 24.01], [-5.55, 2.0, 24.59], [-2.71, 5.98, 25.42], [-5.77, 4.03, 24.96], [-5.68, 0.0, 24.93], [-3.01, 2.03, 24.98], [-0.17, 6.09, 25.42], [-1.33, 0.71, 26.28], [-1.55, 3.57, 26.18], [-9.72, 8.01, 6.91], [-9.72, 4.11, 6.91], [-0.33, 2.02, 7.48], [-8.57, 6.06, 7.83], [-11.33, 3.99, 7.99], [-11.33, 0.05, 7.99], [-8.61, 2.02, 7.62], [-6.01, 6.06, 8.08], [-7.39, 0.22, 9.04], [-7.39, 3.82, 9.04], [-10.32, 0.26, 9.71], [-10.31, 3.78, 9.71], [-8.7, 6.06, 10.36], [-5.92, 2.02, 10.81], [-8.58, 4.04, 10.75], [-8.58, 8.08, 10.75], [-11.3, 6.06, 10.8], [-8.46, 2.02, 11.14], [-6.96, 7.8, 12.01], [-6.96, 4.32, 12.01], [-9.82, 7.8, 12.38], [-9.82, 4.32, 12.38], [-11.37, 2.02, 13.25], [-8.43, 6.06, 13.6], [0.0, 4.04, 13.63], [0.0, 0.0, 13.63], [-8.73, 2.02, 13.66], [-5.79, 6.06, 14.01], [-7.33, 0.28, 14.87], [-7.33, 3.76, 14.87], [-10.19, 0.28, 15.24], [-10.19, 3.76, 15.24], [-8.65, 6.06, 16.11], [-5.87, 2.02, 16.46], [-8.58, 4.04, 16.49], [-8.58, 0.0, 16.49], [-11.29, 6.06, 16.52], [-8.51, 2.02, 16.87], [-6.96, 7.8, 17.73], [-6.96, 4.32, 17.73], [-9.82, 7.8, 18.1], [-9.82, 4.32, 18.1], [-11.37, 2.02, 18.96], [-8.43, 6.06, 19.32], [0.0, 4.04, 19.34], [0.0, 0.0, 19.34], [-8.73, 2.02, 19.37], [-5.79, 6.06, 19.73], [-7.33, 0.28, 20.59], [-7.33, 3.76, 20.59], [-10.2, 0.28, 21.02], [-10.19, 3.76, 20.99], [-8.65, 6.07, 21.79], [-5.91, 2.03, 22.06], [-8.56, 4.06, 22.23], [-8.56, 8.07, 22.23], [-11.26, 6.06, 22.2], [-8.45, 2.02, 22.66], [-6.84, 7.82, 23.34], [-6.85, 4.36, 23.31], [-9.65, 7.71, 24.0], [-9.75, 4.47, 23.87], [-10.99, 2.02, 24.56], [-8.53, 5.95, 25.43], [-11.4, 4.03, 24.98], [-11.39, 0.03, 24.98], [-8.51, 1.85, 25.22], [-5.7, 6.04, 25.53], [-7.17, 7.96, 26.31], [-7.29, 3.76, 26.15], [-10.27, 4.22, 49.09], [-11.29, 2.2, 47.93], [-5.45, 1.94, 47.94], [-10.03, 8.02, 48.41], [-7.38, 2.12, 46.55], [-3.51, 0.1, 46.69], [-3.0, 4.15, 46.41], [-1.74, 2.1, 46.19], [-10.18, 0.17, 44.45], [-6.0, 2.09, 44.31], [-0.23, 2.06, 44.31], [-10.21, 3.99, 44.21], [-1.64, 1.97, 42.35], [-3.14, 4.09, 42.21], [-3.09, 0.05, 42.21], [-7.35, 2.17, 42.08], [-10.21, 4.2, 40.24], [-0.29, 2.08, 40.11], [-5.95, 2.07, 40.11], [-10.22, 8.03, 39.97], [-7.35, 1.97, 38.14], [-3.14, 0.05, 38.0], [-3.09, 4.09, 38.0], [-1.64, 2.17, 37.87], [-10.21, 0.16, 36.03], [-6.01, 2.08, 35.9], [-0.23, 2.07, 35.9], [-10.22, 3.99, 35.76], [-1.64, 1.97, 33.93], [-3.14, 4.09, 33.79], [-3.09, 0.05, 33.8], [-7.35, 2.17, 33.66], [-10.25, 4.19, 31.87], [-0.24, 2.0, 31.69], [-5.95, 2.08, 31.69], [-10.14, 8.0, 31.53], [-7.42, 2.04, 29.79], [-3.15, 8.05, 29.77], [-3.08, 4.05, 29.61], [-1.7, 2.13, 29.52], [-10.23, 0.14, 27.71], [-11.07, 5.81, 28.0], [-0.79, 2.21, 27.31], [-10.12, 3.5, 27.33], [-4.55, 0.18, 49.09], [-5.57, 6.24, 47.93], [-11.17, 5.98, 47.94], [-4.31, 3.98, 48.41], [-1.66, 6.16, 46.55], [-9.23, 4.14, 46.69], [-8.72, 0.11, 46.41], [-7.46, 6.15, 46.19], [-4.46, 4.22, 44.45], [-0.28, 6.13, 44.31], [-5.95, 6.1, 44.31], [-4.49, 8.03, 44.21], [-7.35, 6.01, 42.35], [-8.86, 0.05, 42.21], [-8.81, 4.09, 42.21], [-1.64, 6.22, 42.08], [-4.49, 0.16, 40.24], [-6.01, 6.12, 40.11], [-0.23, 6.11, 40.11], [-4.5, 3.99, 39.97], [-1.64, 6.01, 38.14], [-8.86, 4.09, 38.0], [-8.81, 0.05, 38.0], [-7.35, 6.22, 37.87], [-4.49, 4.2, 36.03], [-0.29, 6.12, 35.9], [-5.95, 6.11, 35.9], [-4.5, 8.03, 35.76], [-7.35, 6.01, 33.93], [-8.86, 0.05, 33.79], [-8.81, 4.09, 33.8], [-1.64, 6.22, 33.66], [-4.58, 0.11, 31.9], [-6.1, 6.05, 31.61], [-0.22, 6.14, 31.69], [-4.5, 3.99, 31.58], [-1.6, 5.97, 29.72], [-9.0, 4.2, 29.6], [-8.72, 0.03, 29.51], [-7.32, 6.19, 29.32], [-4.39, 4.54, 27.69], [-5.87, 2.37, 27.76], [-5.99, 6.71, 27.38], [-4.25, 0.25, 27.37]], "relaxed_positions_A": [[-4.0, 8.01, 6.91], [-4.0, 4.11, 6.91], [-6.05, 2.02, 7.48], [-2.85, 6.06, 7.83], [-5.61, 3.99, 7.99], [-5.61, 0.05, 7.99], [-2.89, 2.02, 7.62], [-0.29, 6.06, 8.08], [-1.68, 0.22, 9.04], [-1.67, 3.82, 9.04], [-4.6, 0.26, 9.71], [-4.6, 3.78, 9.71], [-2.98, 6.06, 10.36], [-0.2, 2.02, 10.81], [-2.86, 4.04, 10.75], [-2.86, 8.08, 10.75], [-5.59, 6.06, 10.8], [-2.74, 2.02, 11.14], [-1.24, 7.8, 12.01], [-1.24, 4.32, 12.01], [-4.1, 7.8, 12.38], [-4.1, 4.32, 12.38], [-5.65, 2.02, 13.25], [-2.71, 6.06, 13.6], [-5.72, 4.04, 13.63], [-5.72, 0.0, 13.63], [-3.01, 2.02, 13.66], [-0.07, 6.06, 14.01], [-1.62, 0.28, 14.87], [-1.62, 3.76, 14.87], [-4.47, 0.28, 15.24], [-4.47, 3.76, 15.24], [-2.93, 6.06, 16.11], [-0.15, 2.02, 16.46], [-2.86, 4.04, 16.49], [-2.86, 0.0, 16.49], [-5.57, 6.06, 16.52], [-2.79, 2.02, 16.87], [-1.24, 7.8, 17.73], [-1.24, 4.32, 17.73], [-4.1, 7.8, 18.1], [-4.1, 4.32, 18.1], [-5.65, 2.02, 18.96], [-2.71, 6.06, 19.32], [-5.72, 4.04, 19.34], [-5.72, 0.0, 19.34], [-3.01, 2.02, 19.37], [-0.07, 6.06, 19.73], [-1.62, 0.28, 20.59], [-1.62, 3.76, 20.59], [-4.47, 0.25, 20.97], [-4.47, 3.79, 20.97], [-2.92, 6.05, 21.83], [-0.16, 2.03, 22.11], [-2.85, 4.05, 22.22], [-2.83, 8.06, 22.21], [-5.54, 6.08, 22.15], [-2.84, 2.02, 22.55], [-1.14, 7.93, 23.35], [-1.17, 4.23, 23.35], [-3.95, 7.74, 23.93], [-4.01, 4.29, 23.99], [-5.58, 2.0, 24.65], [-2.73, 5.95, 25.43], [-5.82, 4.03, 24.96], [-5.69, -0.01, 24.94], [-3.05, 2.02, 24.99], [-0.19, 6.1, 25.37], [-1.35, 0.74, 26.26], [-1.58, 3.59, 26.15], [-9.72, 8.01, 6.91], [-9.72, 4.11, 6.91], [-0.33, 2.02, 7.48], [-8.57, 6.06, 7.83], [-11.33, 3.99, 7.99], [-11.33, 0.05, 7.99], [-8.61, 2.02, 7.62], [-6.01, 6.06, 8.08], [-7.39, 0.22, 9.04], [-7.39, 3.82, 9.04], [-10.32, 0.26, 9.71], [-10.31, 3.78, 9.71], [-8.7, 6.06, 10.36], [-5.92, 2.02, 10.81], [-8.58, 4.04, 10.75], [-8.58, 8.08, 10.75], [-11.3, 6.06, 10.8], [-8.46, 2.02, 11.14], [-6.96, 7.8, 12.01], [-6.96, 4.32, 12.01], [-9.82, 7.8, 12.38], [-9.82, 4.32, 12.38], [-11.37, 2.02, 13.25], [-8.43, 6.06, 13.6], [0.0, 4.04, 13.63], [0.0, 0.0, 13.63], [-8.73, 2.02, 13.66], [-5.79, 6.06, 14.01], [-7.33, 0.28, 14.87], [-7.33, 3.76, 14.87], [-10.19, 0.28, 15.24], [-10.19, 3.76, 15.24], [-8.65, 6.06, 16.11], [-5.87, 2.02, 16.46], [-8.58, 4.04, 16.49], [-8.58, 0.0, 16.49], [-11.29, 6.06, 16.52], [-8.51, 2.02, 16.87], [-6.96, 7.8, 17.73], [-6.96, 4.32, 17.73], [-9.82, 7.8, 18.1], [-9.82, 4.32, 18.1], [-11.37, 2.02, 18.96], [-8.43, 6.06, 19.32], [0.0, 4.04, 19.34], [0.0, 0.0, 19.34], [-8.73, 2.02, 19.37], [-5.79, 6.06, 19.73], [-7.33, 0.28, 20.59], [-7.33, 3.76, 20.59], [-10.19, 0.28, 20.99], [-10.18, 3.76, 20.97], [-8.64, 6.08, 21.78], [-5.9, 2.03, 22.09], [-8.56, 4.06, 22.24], [-8.56, 8.07, 22.24], [-11.25, 6.06, 22.23], [-8.47, 2.02, 22.65], [-6.83, 7.86, 23.31], [-6.81, 4.3, 23.24], [-9.67, 7.71, 23.98], [-9.76, 4.49, 23.85], [-10.98, 2.03, 24.55], [-8.65, 5.96, 25.55], [-11.41, 4.02, 24.97], [-11.41, 0.05, 24.98], [-8.49, 1.85, 25.26], [-5.67, 6.03, 25.49], [-7.17, 7.93, 26.32], [-7.39, 3.85, 26.08], [-10.32, 4.25, 49.11], [-11.35, 2.22, 47.94], [-5.51, 1.97, 47.95], [-10.09, 8.04, 48.42], [-7.44, 2.14, 46.56], [-3.57, 0.12, 46.7], [-3.06, 4.17, 46.42], [-1.8, 2.13, 46.2], [-10.24, 0.2, 44.46], [-6.06, 2.12, 44.32], [-0.29, 2.08, 44.32], [-10.27, 4.01, 44.23], [-1.69, 1.99, 42.36], [-3.2, 4.12, 42.22], [-3.15, 0.08, 42.22], [-7.41, 2.2, 42.09], [-10.27, 4.22, 40.25], [-0.35, 2.1, 40.12], [-6.0, 2.1, 40.12], [-10.28, 8.06, 39.98], [-7.41, 1.99, 38.15], [-3.2, 0.07, 38.01], [-3.15, 4.12, 38.02], [-1.69, 2.2, 37.88], [-10.27, 0.18, 36.04], [-6.06, 2.1, 35.91], [-0.29, 2.1, 35.91], [-10.28, 4.02, 35.78], [-1.69, 1.99, 33.94], [-3.2, 4.12, 33.8], [-3.15, 0.08, 33.81], [-7.41, 2.2, 33.67], [-10.29, 4.21, 31.86], [-0.24, 2.0, 31.75], [-6.02, 2.09, 31.71], [-10.17, 7.99, 31.51], [-7.45, 2.03, 29.76], [-3.14, 8.15, 29.82], [-3.12, 4.05, 29.62], [-1.68, 2.17, 29.53], [-10.24, 0.05, 27.67], [-11.13, 5.75, 28.08], [-0.82, 2.23, 27.3], [-10.15, 3.48, 27.32], [-4.6, 0.21, 49.11], [-5.63, 6.26, 47.94], [-11.23, 6.01, 47.95], [-4.37, 4.0, 48.42], [-1.72, 6.18, 46.56], [-9.29, 4.16, 46.7], [-8.78, 0.13, 46.42], [-7.52, 6.17, 46.2], [-4.52, 4.24, 44.46], [-0.34, 6.16, 44.32], [-6.01, 6.12, 44.32], [-4.55, 8.05, 44.23], [-7.41, 6.03, 42.36], [-8.92, 0.07, 42.22], [-8.86, 4.12, 42.22], [-1.69, 6.24, 42.09], [-4.55, 0.18, 40.25], [-6.06, 6.14, 40.12], [-0.29, 6.14, 40.12], [-4.56, 4.02, 39.98], [-1.69, 6.03, 38.15], [-8.92, 4.12, 38.01], [-8.86, 0.08, 38.02], [-7.41, 6.24, 37.88], [-4.55, 4.22, 36.04], [-0.35, 6.14, 35.91], [-6.0, 6.14, 35.91], [-4.56, 8.06, 35.78], [-7.41, 6.03, 33.94], [-8.92, 0.07, 33.8], [-8.86, 4.12, 33.81], [-1.69, 6.24, 33.67], [-4.64, 0.12, 31.9], [-6.12, 6.05, 31.65], [-0.28, 6.16, 31.71], [-4.55, 3.98, 31.58], [-1.68, 6.0, 29.74], [-9.02, 4.19, 29.6], [-8.75, 0.0, 29.5], [-7.32, 6.17, 29.32], [-4.45, 4.45, 27.68], [-5.69, 2.18, 27.9], [-6.0, 6.65, 27.37], [-4.18, 0.1, 27.35]], "largest_force_eV_per_A": 0.059}, "run_times": ["structure search with the learned potential PET-MAD and D3 (228 atoms): 691 s on 16 vCPUs (AMD EPYC).", "r²SCAN+rVV10 potentials and edges of a bulk crystal in our DFT code, 2 runs (8 to 20 atoms): 7 to 15 s each on 16 vCPUs (AMD EPYC, Intel Xeon).", "HSE06 band edges of a bulk crystal in our DFT code (20 atoms): 12 s on 60 vCPUs (AMD EPYC).", "HSE06 band edges of a bulk crystal in our DFT code (8 atoms): 15 s on 16 vCPUs (AMD EPYC).", "r²SCAN+rVV10 relaxation of a slab in our DFT code, 5 runs (88 to 228 atoms): 137 to 1,756 s each on 16 vCPUs (AMD EPYC, Intel Xeon).", "r²SCAN+rVV10 single point of a slab in our DFT code, 5 runs (88 to 228 atoms): 137 to 1,573 s each on 16 vCPUs (AMD EPYC)."]}